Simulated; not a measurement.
{"formula": "SnTa4Se8", "space_group": "P6_3/mmc", "property": "plasma frequency and Fermi velocity", "method": {"name": "r²SCAN", "program": "The DFT code and BoltzTraP2 26.3.1", "known_error": "In our tests on 28 metals, its plasma frequencies missed the measured ones by 13% in the median and were mostly too high, most of all in the magnets Fe and FeSn, at 1.7 and 2.6 times the measured."}, "notes": ["BoltzTraP2 interpolated the bands from 3276 irreducible k-points. The sums over the Fermi surface are at 300 K, without spin–orbit coupling. The plasma frequency is Drude's, unscreened. All electrons are taken to have one mean free path λ, which isn't calculated. Correlations that make electrons heavier are left out."], "values": {"plasma_frequency_eV": 1.26, "rms_fermi_velocity_1e5_m_per_s": 2.23, "resistivity_times_mean_free_path_1e-16_ohm_m2": 74.9, "lowest_plasma_frequency_eV": 0.7, "highest_plasma_frequency_eV": 1.46, "resistivity_times_mean_free_path_along_best_axis_1e-16_ohm_m2": 56.5, "resistivity_times_mean_free_path_along_worst_axis_1e-16_ohm_m2": 214}, "structure": {"cell": {"a": 6.966, "c": 15.064}, "sites": [["Sn", "2a", 0, 0, 0], ["Ta", "2b", 0, 0, 0.25], ["Ta", "6h", 0.4893, 0.9786, 0.25], ["Se", "4f", "1/3", "2/3", 0.134], ["Se", "12k", 0.1693, 0.3386, 0.6423]], "relaxed_in": "r²SCAN", "starting_structure": "a guess, made by putting other elements into another crystal's structure, and relaxing or resizing it with learned potentials"}, "ground_state": {"method": "r²SCAN", "program": "dft", "energy_above_hull_meV_per_atom": 0, "magnetic_order": "none"}, "notes_on_the_results": {"notes": ["The plasma frequency is 1.46 eV in the ab plane and 0.70 along c, with a root mean square of 1.26. On their own k-mesh, these sums have 0.30 states per eV and atom at the Fermi level.", "The resistivity times λ is 56.5 × 10⁻¹⁶ Ω m² in the ab plane and 214 along c, with a harmonic mean of 74.9.", "The remaining notes are on the crystal's structure and ground state.", "The crystal's relaxation began in space group P6_3mc with 26 atoms in the primitive cell, and ended within 0.03 Å of the higher symmetry of space group P6_3/mmc."]}, "run_times": {"this_property": ["r²SCAN single point with band energies, 17 runs (26 atoms, 108 k-points): from 29 s (bands at 16 k-points) to 5.7 min (bands at 320 k-points) on 16 vCPUs, summing to 46 min.", "BoltzTraP2, band interpolation and Boltzmann transport, 6 runs (26 atoms): from 2 s (7 bands, 16 irreducible k-points) to 22 s (8 bands, 1,197 irreducible k-points) on 4 vCPUs (AMD EPYC), summing to 37 s.", "BoltzTraP2, band interpolation and Boltzmann transport (26 atoms, 8 bands, 3,276 irreducible k-points): 62 s on 32 vCPUs (AMD EPYC).", "Together these used 13 vCPU-hours."]}}